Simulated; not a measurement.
{"material": "R-3m Ti₅Al₂C₃(0001) on R-3m KErS₂(0001)", "family": "metals on semiconductors and insulators", "design": {"substrate": "KErS2", "film": "Ti5Al2C3", "fit": 1}, "method": "One abrupt interface between two stoichiometric slabs in vacuum, at 0 K, with the film strained to the substrate. Indices are on the axes of each space group's standard setting. Each crystal was relaxed beforehand in r²SCAN+rVV10 in VASP. The learned potential PET-MAD ranked its faces and endings, and with D3 chose the arrangement, and but for magnetic metals and some other magnets set the film's thinning and inner displacements and each slab's far face, which DFT holds as they are. r²SCAN+rVV10 in our DFT code (PAW, 480 eV, dipole correction) relaxed up to 6 Å on each side of the interface, and the same atoms of each slab alone, for up to three pairs of endings. The values are those of the pair with the highest work of separation less the cost of its two cuts, which is the potential's less what the bare slabs gain in DFT. Band edges are those of the unstrained bulk crystals in HSE06, plus any spin–orbit shift from r²SCAN in VASP, lined up by the atoms' potentials in each slab's middle, and followed to the interface along any field there.", "check_against_measurements": {"summary": "The barriers were compared with published measurements on 249 pairs, whatever face was measured and with a pair's two barriers related by its measured gap, and were 0.45 eV off for electrons and 0.53 for holes (root mean square), with the largest misses on wide gaps. Their differences between two substrates under one metal beat predicting none, though for electrons only narrowly without the gaps of over 5 eV, but those between two metals on one substrate didn't: they were 0.44 eV off against 0.38, though 70% of those measured at 0.2 eV or more had the right sign. The works were compared with those of 62 pairs, mostly from liquid drops on ceramics or glass and then raised by 28% (the median by which the solid metals' calculated surface energies exceed their liquids' measured surface tensions), and were 0.76 J/m² too high on average, most of all on nitrides, SiC and diamond, and their differences were worse than predicting none (1.04 against 0.54 J/m²). The dipole is unchecked. Where two metals' barriers were calculated to differ by 0.65 eV or more, the measured difference was typically a third of that, so a ranking of metals is the calculation's, and may not hold in real contacts. The 25 electron barriers that were calculated at 0.6 eV or less, with 1.5 eV or more for holes, were 0.5 eV too low on average. About a fifth of the library was added after this comparison: most of its magnets, ordered alloys and semimetals, every crystal of over 24 atoms, and those with Pr, Nd or a noble gas. Eleven electron barriers with those metals, seven of them Cr's, were then 0.77 eV off, or 0.43 without Cr on BN, which was 2.2 eV too low. Three more were stopped unfinished.", "properties": {"electron barrier": {"bar": "missed, with an error in a change of substrate of 0.63 eV, against a bar of 0.40 and 1.31 for predicting no change", "least_change_taken_as_resolved": "0.65 eV"}, "hole barrier": {"bar": "missed, with an error in a change of substrate of 0.80 eV, against a bar of 0.40 and 1.71 for predicting no change", "least_change_taken_as_resolved": "0.8 eV"}}, "failed": {"a barrier's change between two metals on one substrate": "an error of 0.44 eV, against a bar of 0.40 and 0.38 for predicting no change", "work of separation": "an error in a change of 1.04 J/m², against a bar of 0.45 and 0.54 for predicting no change"}}, "known_limit": "Against measurements of liquid metals on crystals with a gap, this method's works of separation did worse than predicting no change. They are those of ideal, clean faces, and can be many times the measured ones, above all on diamond, SiC and nitrides. Where our DFT code holds a lanthanide's 4f shell in the core, it uses pslibrary's PAW files with an added f projector. That projector was set by agreement with VASP, so a repeat in VASP isn't wholly independent.", "warnings": ["The 4f electrons of Er are held in the core, as for a trivalent atom, by pslibrary's PAW files with an added f projector that was set by agreement with VASP.", "Nothing tests how far the two crystals would react in time, or whether this interface could be grown. Other faces, endings or oxygen contents can give very different values."], "caution": "Some of these results are doubtful; see the notes after them.", "substrate": {"formula": "KErS2", "space_group": "R-3m", "lattice_lengths_A": [3.98, 3.98, 21.797], "face": "(0001)", "cells_in_the_ending": 2, "outer_planes_before_relaxing": "K, S₂ at 2.2 Å", "on_the_relaxed_bare_face": "each element's outermost atom lies at a depth of 0.0 Å for K, 1.8 Å for S and 3.3 Å for Er", "hse06_gap_eV": 3.2, "r2scan_rvv10_gap_without_spin_orbit_coupling_eV": 2.67, "spin_orbit_coupling_included": true, "bare_ionisation_energy_eV": 2.27, "bare_electron_affinity_eV": -0.93}, "film": {"formula": "Ti5Al2C3", "space_group": "R-3m", "lattice_lengths_A": [3.061, 3.061, 48.44], "face": "(0001)", "cells_in_the_ending": 1, "outer_planes_before_relaxing": "Ti, C at 1.1 Å, Ti at 2.4 Å", "on_the_relaxed_bare_face": "each element's outermost atom lies at a depth of 0.0 Å for Ti, 1.1 Å for C and 7.1 Å for Al", "note": "The lattice lengths are the unstrained crystal's, and the bare levels the strained film's.", "bare_work_function_eV": 4.86}, "fit": "7 cells of Ti₅Al₂C₃(0001) on 4 of KErS₂(0001), with [1-540] along [1-210], in 54.9 Å² and 118 atoms; the film is strained by −1.7% and −1.7% in the plane and +1.0% along its normal", "values": {"electron_barrier_eV": 2.93, "hole_barrier_eV": 0.27, "work_of_separation_J_per_m2": 0.32, "shortest_distance_across_A": 3.97, "interface_dipole_eV": 2.86}, "standard_errors": {"electron_barrier_eV": 0.2, "hole_barrier_eV": 0.2, "interface_dipole_eV": 0.2}, "definitions": {"electron_barrier_eV": "The substrate's conduction edge less the Fermi level.", "hole_barrier_eV": "The Fermi level less the substrate's valence edge.", "work_of_separation_J_per_m2": "The energy to part the interface into two relaxed slabs, with the film still strained.", "shortest_distance_across_A": "The shortest distance between an atom of the substrate and one of the film.", "interface_dipole_eV": "How far joining raises the film's levels against the substrate's, from where a common vacuum level puts them.", "standard_errors": "Rough allowances for tied endings, a field in a slab, charge in r²SCAN's bands or a semimetal's gap on the k-mesh. They aren't statistical, and leave out the method's own error."}, "search": ["the learned potential PET-MAD, with D3's dispersion, relaxed 48 placings of 3 pairs of endings, and has a work of separation of 0.45 J/m² for this one", "KErS₂(0001) is made neutral by a partly filled outer plane, and ends, before relaxing and in 2 cells of its face, in K, S₂ at 2.2 Å", "Ti₅Al₂C₃ ends, before relaxing and in one cell of its face, in Ti, C at 1.1 Å, Ti at 2.4 Å", "the potential has no spin, and was given Y in place of Er"], "other_endings": ["in the same DFT with Ti₅Al₂C₃ ending in Al, Ti at 2.3 Å, which ranks 0.08 J/m² behind: electron barrier 2.93 eV, hole barrier 0.27 eV, dipole +2.36 eV and work of separation 0.27 J/m², with a bare work function of 4.36 eV for Ti₅Al₂C₃ and Al–K nearest across (its joined cell's furthest atom, of K, moved 0.27 Å; less sure, for charge in r²SCAN's own bands)", "in the same DFT with Ti₅Al₂C₃ ending in Al, Ti at 2.3 Å, which ranks 0.09 J/m² behind: electron barrier 2.92 eV, hole barrier 0.28 eV, dipole +2.25 eV and work of separation 0.25 J/m², with a bare work function of 4.24 eV for Ti₅Al₂C₃ and Al–K nearest across (its joined cell's furthest atom, of K, moved 0.27 Å; less sure, for charge in r²SCAN's own bands)"], "bonding": "shortest distance across 3.97 Å (Ti–K, the film's atom first); contacts within 1.17 times their covalent radii and 0.7 Å of both atoms' shortest: Ti–K 9.1 per nm² at 3.97–4.24 Å", "structure": {"cell_A": [[-7.959, 0.0, 0.0], [3.98, -6.893, 0.0], [0.0, 0.0, 53.76]], "symbols": "K S S Er Er S S K K S S Er Er S S K K S S Er Er S S K K S S Er Er S S K K S S Er Er S S K K S S Er Er S S K Al Ti C Ti Al Ti C Ti C Ti Al Ti C Ti Al Ti C Ti C Ti Al Ti C Ti Al Ti C Ti C Ti Al Ti C Ti Al Ti C Ti C Ti Al Ti C Ti Al Ti C Ti C Ti Al Ti C Ti Al Ti C Ti C Ti Al Ti C Ti Al Ti C Ti C Ti", "substrate_atoms": 48, "positions_from_the_learned_potential_A": [[-2.01, -3.46, 7.44], [-3.98, -4.59, 9.33], [-0.0, -4.6, 9.3], [0.01, -2.29, 10.8], [-2.01, -5.75, 10.84], [-1.98, -3.44, 12.32], [-0.01, -0.01, 12.33], [0.0, -4.6, 14.46], [-3.98, -4.6, 14.46], [-1.99, -5.74, 16.63], [0.0, -2.3, 16.63], [-3.98, -6.89, 18.1], [-1.99, -3.45, 18.1], [0.0, -4.6, 19.56], [-3.98, -4.6, 19.56], [0.0, -2.3, 21.73], [-1.99, -5.74, 21.73], [-2.01, -3.46, 23.81], [-3.96, -6.88, 23.81], [-4.0, -4.61, 25.39], [0.02, -4.59, 25.34], [0.0, -2.3, 26.8], [-1.98, -5.73, 26.83], [-1.93, -3.41, 28.8], [-4.0, -0.01, 7.44], [-5.97, -1.15, 9.33], [-1.99, -1.15, 9.3], [2.0, -5.74, 10.8], [-4.0, -2.31, 10.84], [0.01, -6.88, 12.32], [1.98, -3.45, 12.33], [-1.99, -1.15, 14.46], [-5.97, -1.15, 14.46], [-3.98, -2.3, 16.63], [1.99, -5.74, 16.63], [-5.97, -3.45, 18.1], [0.0, -6.89, 18.1], [-1.99, -1.15, 19.56], [-5.97, -1.15, 19.56], [1.99, -5.74, 21.73], [-3.98, -2.3, 21.73], [-3.99, -0.01, 23.81], [-5.95, -3.44, 23.81], [-5.98, -1.16, 25.38], [-1.97, -1.14, 25.34], [1.98, -5.75, 26.81], [-3.97, -2.29, 26.83], [-4.0, -0.02, 28.81], [-0.99, -0.52, 46.32], [-2.13, -1.84, 44.07], [-2.7, -0.2, 42.89], [-1.0, -0.53, 41.74], [-2.13, -1.85, 39.48], [-1.0, -0.53, 37.18], [-2.7, -0.21, 36.08], [-2.13, -1.85, 34.8], [-1.0, -0.55, 33.47], [-2.71, -0.21, 32.36], [-2.13, -6.43, 46.32], [-7.25, -0.86, 44.07], [-3.84, -6.11, 42.89], [-2.13, -6.44, 41.74], [-7.25, -0.86, 39.48], [-2.13, -6.44, 37.18], [-3.84, -6.11, 36.08], [-7.25, -0.86, 34.79], [-2.12, -6.45, 33.47], [-3.83, -6.12, 32.41], [-4.41, -4.46, 46.32], [2.42, -5.78, 44.07], [1.85, -4.14, 42.89], [-4.41, -4.47, 41.74], [2.42, -5.78, 39.48], [-4.41, -4.47, 37.18], [1.85, -4.14, 36.08], [2.42, -5.79, 34.79], [-4.4, -4.47, 33.47], [1.84, -4.15, 32.41], [0.71, -5.45, 46.32], [-0.43, -6.77, 44.07], [-0.99, -5.13, 42.89], [0.71, -5.45, 41.74], [-0.43, -6.77, 39.48], [0.71, -5.46, 37.18], [-0.99, -5.13, 36.08], [-0.43, -6.77, 34.8], [0.7, -5.47, 33.47], [-1.0, -5.13, 32.34], [-1.56, -3.48, 46.32], [-2.7, -4.8, 44.07], [-3.27, -3.16, 42.89], [-1.56, -3.48, 41.74], [-2.7, -4.8, 39.48], [-1.56, -3.49, 37.18], [-3.27, -3.16, 36.08], [-2.7, -4.8, 34.79], [-1.56, -3.49, 33.46], [-3.27, -3.16, 32.36], [-3.84, -1.51, 46.32], [-4.98, -2.83, 44.07], [-5.54, -1.19, 42.89], [-3.84, -1.52, 41.74], [-4.97, -2.83, 39.48], [-3.84, -1.52, 37.18], [-5.54, -1.19, 36.08], [-4.98, -2.83, 34.79], [-3.84, -1.52, 33.47], [-5.54, -1.19, 32.34], [1.28, -2.49, 46.32], [0.14, -3.81, 44.07], [-0.43, -2.17, 42.89], [1.28, -2.5, 41.74], [0.14, -3.81, 39.48], [1.28, -2.5, 37.18], [-0.43, -2.18, 36.08], [0.14, -3.81, 34.79], [1.27, -2.49, 33.46], [-0.44, -2.18, 32.35]], "relaxed_positions_A": [[-2.01, -3.46, 7.44], [-3.98, -4.59, 9.33], [-0.0, -4.6, 9.3], [0.01, -2.29, 10.8], [-2.01, -5.75, 10.84], [-1.98, -3.44, 12.32], [-0.01, -0.01, 12.33], [0.0, -4.6, 14.46], [-3.98, -4.6, 14.46], [-1.99, -5.74, 16.63], [0.0, -2.3, 16.63], [-3.98, -6.89, 18.1], [-1.99, -3.45, 18.1], [0.0, -4.6, 19.56], [-3.98, -4.6, 19.56], [0.0, -2.3, 21.73], [-1.99, -5.74, 21.73], [-2.0, -3.45, 23.87], [-3.97, -6.89, 23.87], [-4.0, -4.6, 25.38], [0.01, -4.59, 25.34], [-0.01, -2.3, 26.78], [-1.99, -5.74, 26.8], [-1.99, -3.44, 28.77], [-4.0, -0.01, 7.44], [-5.97, -1.15, 9.33], [-1.99, -1.15, 9.3], [2.0, -5.74, 10.8], [-4.0, -2.31, 10.84], [0.01, -6.88, 12.32], [1.98, -3.45, 12.33], [-1.99, -1.15, 14.46], [-5.97, -1.15, 14.46], [-3.98, -2.3, 16.63], [1.99, -5.74, 16.63], [-5.97, -3.45, 18.1], [0.0, -6.89, 18.1], [-1.99, -1.15, 19.56], [-5.97, -1.15, 19.56], [1.99, -5.74, 21.73], [-3.98, -2.3, 21.73], [-3.99, -0.01, 23.87], [-5.96, -3.44, 23.87], [-5.99, -1.16, 25.38], [-1.98, -1.14, 25.34], [1.98, -5.75, 26.78], [-3.98, -2.29, 26.8], [-3.98, 0.01, 28.77], [-0.99, -0.52, 46.41], [-2.13, -1.84, 44.16], [-2.7, -0.2, 42.99], [-0.99, -0.53, 41.83], [-2.13, -1.85, 39.57], [-0.99, -0.54, 37.28], [-2.7, -0.21, 36.19], [-2.13, -1.85, 34.9], [-0.99, -0.53, 33.56], [-2.72, -0.21, 32.53], [-2.13, -6.43, 46.41], [-7.25, -0.86, 44.16], [-3.83, -6.11, 42.99], [-2.13, -6.44, 41.83], [-7.25, -0.86, 39.57], [-2.13, -6.44, 37.28], [-3.84, -6.12, 36.18], [-7.25, -0.86, 34.89], [-2.13, -6.44, 33.57], [-3.84, -6.12, 32.51], [-4.4, -4.46, 46.41], [2.42, -5.78, 44.16], [1.85, -4.14, 42.99], [-4.4, -4.47, 41.83], [2.42, -5.79, 39.57], [-4.4, -4.48, 37.28], [1.85, -4.15, 36.18], [2.42, -5.79, 34.89], [-4.41, -4.47, 33.56], [1.83, -4.15, 32.51], [0.71, -5.45, 46.41], [-0.42, -6.77, 44.16], [-0.99, -5.13, 42.99], [0.71, -5.46, 41.83], [-0.42, -6.77, 39.57], [0.71, -5.46, 37.28], [-1.0, -5.13, 36.19], [-0.43, -6.77, 34.9], [0.71, -5.46, 33.58], [-1.0, -5.13, 32.52], [-1.56, -3.48, 46.41], [-2.7, -4.8, 44.16], [-3.27, -3.16, 42.99], [-1.56, -3.49, 41.83], [-2.7, -4.8, 39.57], [-1.56, -3.49, 37.28], [-3.27, -3.16, 36.19], [-2.7, -4.8, 34.9], [-1.56, -3.49, 33.59], [-3.27, -3.15, 32.53], [-3.83, -1.51, 46.41], [-4.97, -2.83, 44.16], [-5.54, -1.19, 42.99], [-3.83, -1.52, 41.83], [-4.97, -2.83, 39.57], [-3.83, -1.52, 37.28], [-5.55, -1.19, 36.18], [-4.98, -2.83, 34.89], [-3.84, -1.52, 33.58], [-5.54, -1.18, 32.51], [1.28, -2.49, 46.41], [0.14, -3.81, 44.16], [-0.42, -2.17, 42.99], [1.28, -2.5, 41.83], [0.15, -3.82, 39.57], [1.28, -2.51, 37.28], [-0.43, -2.18, 36.19], [0.14, -3.82, 34.9], [1.28, -2.5, 33.56], [-0.45, -2.18, 32.51]], "largest_force_eV_per_A": 0.137}, "notes_on_the_results": {"warnings": ["KErS₂'s bare levels, and so the dipole, are those of its partly filled plane, and may be far from a real surface's. So may the line-up, where the crystals hardly bond.", "The Fermi level has reached r²SCAN's own valence band, whose carriers hold it back, so the barriers are less sure. The edges are read just behind the relaxed atoms."]}, "run_times": ["structure search with the learned potential PET-MAD and D3 (118 atoms): 104 s on 16 vCPUs (Intel Xeon).", "r²SCAN+rVV10 potentials and edges of a bulk crystal in our DFT code (4 atoms): 4 s on 16 vCPUs (AMD EPYC).", "HSE06 band edges of a bulk crystal in our DFT code (4 atoms): 20 s on 16 vCPUs (AMD EPYC).", "r²SCAN+rVV10 relaxation of a slab in our DFT code, 7 runs (48 to 118 atoms): 46 to 552 s each on 16 vCPUs (AMD EPYC, Intel Xeon).", "r²SCAN+rVV10 single point of a slab in our DFT code, 3 runs (118 atoms): 205 to 424 s each on 60 vCPUs (Intel Xeon).", "r²SCAN+rVV10 single point of a slab in our DFT code, 4 runs (48 to 70 atoms): 86 to 150 s each on 16 vCPUs (Intel Xeon)."]}